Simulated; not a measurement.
{"subject": "Segregation of Pd to the Σ11 (113)[1-10] symmetric tilt boundary of Ir (fcc)", "series": ["Guests at the Σ11 (113)[1-10] symmetric tilt boundary of Ir (fcc), in which the guest changes", "Pd at the grain boundaries of Ir (fcc), in which the boundary changes", "Pd at the Σ11 (113)[1-10] symmetric tilt boundary of fcc metals, in which the host changes"], "method": "Plane-wave PAW r²SCAN, at a cutoff of 570 eV, with no spin–orbit coupling, zero-point energy or entropy. The periodic cell has 154 sites and one guest for every 0.86 nm² of the boundary, 9.0 Å from its images. Its size is fixed, and its second boundary, whose atoms are held, is 12.9 Å away. The learned potential PET-MAD proposed forms at the boundary from 19 starts. r²SCAN relaxed 4 of those forms, mostly the likeliest to be lowest. The perfect crystal, in a cell of 108 sites, was searched likewise. The starts had the guest both on sites and in holes, and an atom that it replaces goes to the perfect crystal. A guest beside a vacancy wasn't tried, and a large one may lie lower there. Relaxations ran to 0.015 eV/Å, looser than the program's default, on 4 k-points with a Gaussian smearing of 0.25 eV. Each energy is a single point on 28 k-points, at a smearing of 0.15 eV, with a search for lower electronic states, extrapolated to no smearing. In those the program solves a few k-points and interpolates to the rest, which isn't its default, and the search's trials take a coarser mesh. The other cells' meshes are about as dense. The other methods are such single points on r²SCAN's lowest structures, scaled to their own volume of Ir: PBEsol (360 eV, lengths × 0.9959) and RPBE (360 eV, lengths × 1.011). Neighbours are an element's atoms up to 1.25 times as far as its nearest. A segregation energy is a form's energy less that of the guest's lowest form in the perfect crystal, so a negative one means that the boundary binds it. Whether the guest would dissolve or precipitate isn't tested.", "known_errors": "In our tests on 14 cases in metals, twice the area moved the lowest segregation energy by 0.04 eV on average (6% of the mean size, and at most 0.20 eV), and the change in the work of separation by 0.05 eV on average (5% of the mean size, and at most 0.39 eV). Harder searches on other potentials found a form over 0.05 eV lower, in the bulk or at the boundary, in none of 40 random cases, and on the faces in 1 of 40.", "lab_check": "This sort missed its lab check, of segregation energies in metals. Differences between guests' enthalpies in one metal were off by 0.43 eV, or 139% of their measured size. The median of three of our higher-energy boundaries stood for a polycrystal. Ours is the lowest site's energy at 0 K, while a measurement is made hot, and averages over many sites.", "clean_boundary": {"method": "r²SCAN", "crystal": "fcc", "sigma": 11, "disorientation_deg": 50.48, "energy_J_m2": 0.605, "excess_volume_A": 0.13, "work_of_separation_J_m2": 5.66, "roomiest_hole_radius_A": 2.08, "roomiest_hole_radius_in_the_bulk_A": 1.92, "repeat_in_coincidence_cells": 1, "found_by": "A search of 2,755 trials on interatomic potentials, ranked by the learned PET-MAD, varied the grains' slide, the boundary's number of atoms and its repeat, at the crystal's composition. r²SCAN relaxed the lowest candidates, and this is the lowest of those that ended soundly, or the simplest that ties with it."}, "in_the_perfect_crystal": [{"form": "in place of Ir", "r²SCAN": {"site_without_the_guest": {"neighbours": "12 Ir at a mean 2.72 Å", "Voronoi_volume_A3": 14.2}, "guest_to_neighbours_A": {"Ir": [2.74, 2.74, 2.74, 2.74, 2.74, 2.74, 2.74, 2.74, 2.74, 2.74, 2.74, 2.74]}, "guest_Voronoi_volume_A3": 14.5, "largest_move_of_the_host_A": 0.02, "guest_Bader_charge_e": 0.05}}], "at_the_boundary": [{"form": "in place of Ir, on the plane (the roomiest site)", "such_places_per_nm2": 8.16, "r²SCAN": {"site_without_the_guest": {"neighbours": "12 Ir at a mean 2.75 Å", "Voronoi_volume_A3": 15.0}, "guest_to_neighbours_A": {"Ir": [2.75, 2.75, 2.76, 2.76, 2.76, 2.77, 2.78, 2.78, 2.8, 2.8, 2.81, 2.81]}, "guest_Voronoi_volume_A3": 15.4, "largest_move_of_the_host_A": 0.03, "guest_Bader_charge_e": 0.05, "segregation_energy_eV": -0.23}}, {"form": "in place of Ir, 1.3 Å from the plane", "such_places_per_nm2": 16.32, "r²SCAN": {"site_without_the_guest": {"neighbours": "11 Ir at a mean 2.70 Å", "Voronoi_volume_A3": 14.6}, "guest_to_neighbours_A": {"Ir": [2.59, 2.7, 2.7, 2.72, 2.72, 2.73, 2.73, 2.73, 2.78, 2.79, 2.81]}, "guest_Voronoi_volume_A3": 15.0, "largest_move_of_the_host_A": 0.04, "guest_Bader_charge_e": 0.04, "segregation_energy_eV": -0.14}}, {"form": "in place of Ir, 3.6 Å from the plane (the tightest site)", "such_places_per_nm2": 16.32, "r²SCAN": {"site_without_the_guest": {"neighbours": "12 Ir at a mean 2.71 Å", "Voronoi_volume_A3": 14.1}, "guest_to_neighbours_A": {"Ir": [2.69, 2.7, 2.72, 2.72, 2.72, 2.73, 2.73, 2.74, 2.75, 2.76, 2.77, 2.77]}, "guest_Voronoi_volume_A3": 14.4, "largest_move_of_the_host_A": 0.03, "guest_Bader_charge_e": 0.05, "segregation_energy_eV": -0.02}}, {"form": "in place of Ir, 2.3 Å from the plane", "such_places_per_nm2": 16.32, "r²SCAN": {"site_without_the_guest": {"neighbours": "12 Ir at a mean 2.72 Å", "Voronoi_volume_A3": 14.3}, "guest_to_neighbours_A": {"Ir": [2.7, 2.7, 2.71, 2.74, 2.74, 2.75, 2.75, 2.76, 2.76, 2.77, 2.78, 2.78]}, "guest_Voronoi_volume_A3": 14.6, "largest_move_of_the_host_A": 0.03, "guest_Bader_charge_e": 0.05, "segregation_energy_eV": 0.01}}], "lowest_form": {"segregation_energy_eV": {"r²SCAN": -0.23, "PBEsol": -0.22, "RPBE": -0.23}, "agreement": "The methods agree on the sign. In r²SCAN, PBEsol and RPBE the boundary binds the guest. They span 0.01 eV, or 4% of the largest."}, "cohesion": {"method": "The cell is parted at the weakest cut that was found for the clean boundary (others may be as weak) by 13 Å of vacuum, with a dipole correction, and relaxed. The change in the work of separation is the guest's energy on the faces less that in its lowest form at the boundary (Rice and Wang's measure), so a positive one strengthens it and a negative one embrittles it. This is ideal brittle parting, with no plasticity, and it matters only as far as the guest gathers there. r²SCAN relaxed 3 of the potential's forms on the faces.", "lab_check": "This sort passed its lab check, of the sign of a guest's effect on cohesion in metals. Most of those measurements are loose, and the size of the change is unchecked.", "with_the_guest_in_its_lowest_form_on_or_just_under_either_face": {"form": "added, 1.2 Å beyond the outermost plane of a face", "r²SCAN": {"guest_to_neighbours_A": {"Ir": [2.62, 2.62, 2.73, 2.73, 2.75]}, "largest_move_of_the_host_A": 0.05, "guest_Bader_charge_e": 0.02, "change_in_work_function_eV": -0.24, "segregation_energy_eV": -0.99}, "change_in_work_of_separation_eV_per_guest": {"r²SCAN": -0.75, "PBEsol": -0.7, "RPBE": -0.8}, "at_this_coverage": {"r²SCAN": {"J_m2": -0.14, "percent_of_the_clean_work": -2.5}}, "agreement": "The methods agree on the sign. In r²SCAN, PBEsol and RPBE it lowers the work of separation of the boundary. They span 0.10 eV, or 13% of the largest."}, "with_the_guest_left_where_that_cut_finds_it": {"form": "in place of Ir, 0.2 Å beyond the outermost plane of a face", "r²SCAN": {"site_without_the_guest": {"neighbours": "7 Ir at a mean 2.64 Å"}, "guest_to_neighbours_A": {"Ir": [2.71, 2.71, 2.72, 2.72, 2.75, 2.77, 2.77]}, "largest_move_of_the_host_A": 0.09, "guest_Bader_charge_e": 0.01, "change_in_work_function_eV": -0.08, "segregation_energy_eV": -0.95}, "change_in_work_of_separation_eV_per_guest": {"r²SCAN": -0.72, "PBEsol": -0.73, "RPBE": -0.73}, "at_this_coverage": {"r²SCAN": {"J_m2": -0.13, "percent_of_the_clean_work": -2.4}}, "agreement": "The methods agree on the sign. In r²SCAN, PBEsol and RPBE it lowers the work of this parting, which isn't the easiest. They span 0.01 eV, or 1% of the largest."}}, "structure": {"about": "The lowest form at the boundary, relaxed in r²SCAN, in Å, from the guest outwards. The boundary is normal to z.", "cell": [[9.516, -4.509, 0.0], [0.0, 9.017, 0.0], [0.0, 0.0, 25.764]], "atoms": "Pd 0.00 0.00 0.00; Ir 2.75 0.05 0.00; Ir -2.75 0.05 0.00; Ir 1.37 -0.40 -2.37; Ir 1.37 -0.40 2.37; Ir -1.37 -0.40 -2.37; Ir -1.37 -0.40 2.37; Ir 0.00 -2.46 -1.29; Ir 0.00 -2.46 1.30; Ir 1.36 2.08 1.29; Ir 1.36 2.09 -1.29; Ir -1.37 2.08 1.29; Ir -1.37 2.09 -1.29; Ir 2.71 -2.43 -1.29; Ir 2.71 -2.43 1.29; Ir -2.71 -2.43 -1.29; Ir -2.71 -2.43 1.29; Ir 0.00 1.65 -3.54; Ir 0.00 1.65 3.55; Ir 1.37 -4.47 0.00; Ir 4.07 -0.39 -2.35; Ir 4.07 -0.39 2.35; Ir -4.08 -0.39 2.35; Ir -4.08 -0.39 -2.34; Ir 0.00 4.11 2.34; Ir 0.00 4.11 -2.34; Ir -1.37 4.55 0.00; Ir 4.08 2.07 -1.29; Ir 4.08 2.07 1.29; Ir -4.08 2.07 1.29; Ir -4.08 2.07 -1.29; Ir 1.36 -2.85 -3.56; Ir -1.36 -2.85 -3.56; Ir 1.36 -2.85 3.56; Ir -1.36 -2.85 3.56; Ir 0.00 -0.80 -4.70; Ir 0.00 -0.80 4.70; Ir 2.72 1.66 -3.55; Ir 2.72 1.66 3.56; Ir -2.72 1.66 -3.55; Ir -2.72 1.66 3.56; Ir -2.72 4.11 2.34; Ir -2.72 4.11 -2.34; Ir 2.72 -0.80 -4.69; Ir 2.72 -0.80 4.70; Ir -2.72 -0.80 -4.69; Ir -2.72 -0.80 4.70; Ir 4.08 -4.47 0.00; Ir 2.71 -4.90 -2.34; Ir 2.71 -4.90 2.35; Ir 4.07 -2.86 -3.55; Ir 4.07 -2.86 3.55; Ir -4.09 4.55 0.00; Ir 1.36 3.71 -4.70; Ir 1.36 3.71 4.70; Ir -1.36 3.71 -4.70; Ir -1.36 3.71 4.70; Ir 1.35 1.25 -5.86; Ir -1.36 1.25 -5.86; Ir 1.36 1.25 5.87; Ir -1.36 1.25 5.87; Ir 0.00 -3.26 -5.87; Ir 0.00 -3.26 5.87; Ir 2.71 -3.26 -5.87; Ir 2.72 -3.26 5.87; Ir -4.08 3.71 -4.70; Ir -4.08 3.71 4.70; Ir 4.07 1.25 -5.86; Ir 1.36 -1.21 -7.02; Ir -1.36 -1.21 -7.02; Ir 1.36 -1.21 7.02; Ir 4.08 1.25 5.87; Ir -1.36 -1.21 7.02; Ir -4.08 1.25 -5.86; Ir -4.08 1.25 5.87; Ir 0.00 3.30 -7.02; Ir 0.00 3.30 7.02; Ir 4.08 -5.31 -4.70; Ir 4.08 -5.31 4.70; Ir -4.08 6.16 -3.55; Ir -4.08 6.16 3.55; Ir 4.07 -1.21 -7.01; Ir 4.07 -1.21 7.01; Ir -4.08 -1.21 -7.01; Ir -4.08 -1.21 7.01; Ir -2.72 3.30 -7.02; Ir -2.72 3.30 7.02; Ir 0.00 0.84 -8.19; Ir 0.00 0.83 8.19; Ir -2.72 5.76 5.87; Ir -2.72 5.76 -5.87; Ir 2.71 0.84 -8.19; Ir -2.72 0.84 -8.19; Ir 2.72 0.84 8.19; Ir -2.72 0.84 8.19; Ir 1.36 -3.67 -8.19; Ir -1.36 -3.67 -8.19; Ir 1.36 -3.67 8.19; Ir -1.36 -3.67 8.19; Ir 2.72 -5.72 -7.02; Ir 2.72 -5.72 7.02; Ir 0.00 -1.62 -9.32; Ir 0.00 -1.62 9.33; Ir 2.71 -1.62 -9.32; Ir -2.72 -1.62 -9.32; Ir 2.72 -1.62 9.33; Ir -2.72 -1.62 9.33; Ir 4.07 -3.67 -8.19; Ir 1.35 2.89 -9.32; Ir 4.08 -3.67 8.19; Ir -1.36 2.89 -9.32; Ir 1.36 2.89 9.33; Ir -1.36 2.89 9.33; Ir -4.08 2.89 -9.33; Ir -4.08 2.89 9.33; Ir -4.08 5.34 8.19; Ir -4.08 5.35 -8.19; Ir 1.36 0.43 -10.54; Ir -1.36 0.43 -10.54; Ir 1.36 0.43 10.54; Ir -1.36 0.43 10.54; Ir 0.00 -4.08 -10.54; Ir 0.00 -4.08 10.54; Ir 4.08 0.43 -10.54; Ir -4.08 0.43 -10.54; Ir 4.08 0.43 10.54; Ir -4.08 0.43 10.54; Ir 2.72 -4.08 -10.54; Ir 2.72 -4.08 10.54; Ir 1.36 -2.03 -11.59; Ir -1.36 -2.03 -11.59; Ir 1.36 -2.03 11.59; Ir -1.36 -2.03 11.59; Ir 0.00 2.48 -11.59; Ir 0.00 2.48 11.59; Ir 4.07 -6.12 -9.33; Ir 4.07 -6.13 9.33; Ir -2.72 4.94 -10.54; Ir -2.72 4.94 10.54; Ir 2.72 2.48 -11.59; Ir -2.72 2.47 -11.59; Ir 2.72 2.48 11.59; Ir -2.72 2.47 11.59; Ir 4.08 -2.03 -11.59; Ir -4.08 -2.03 -11.59; Ir 4.08 -2.03 11.59; Ir -4.08 -2.03 11.59; Ir 0.00 0.00 -12.88; Ir 2.72 0.00 -12.88; Ir -2.72 0.00 -12.88; Ir -1.36 4.50 -12.88; Ir 1.36 -4.51 -12.88; Ir -4.08 4.50 -12.88; Ir 4.07 -4.51 -12.88"}, "run_times": ["relaxations with the learned potential PET-MAD, which propose the guest's sites, 3 runs (108 to 154 atoms): 78 to 196 s each on 16 vCPUs (AMD EPYC, Intel Xeon).", "r²SCAN relaxation, 3 runs (108 to 109 atoms): 135 to 402 s each on 8 vCPUs (AMD EPYC, Intel Xeon).", "r²SCAN single point, with a search for lower electronic states, in the DFT code, 2 runs (108 atoms): 302 to 689 s each on 16 vCPUs (AMD EPYC, AMD EPYC 9755).", "PBEsol stresses of the perfect crystal, for its lattice, in the DFT code (1 atoms): 5 s on 16 vCPUs (AMD EPYC).", "PBEsol single point, with a search for lower electronic states, in the DFT code, 2 runs (108 atoms): 196 to 270 s each on 8 vCPUs (AMD EPYC, AMD EPYC 9755).", "RPBE stresses of the perfect crystal, for its lattice, in the DFT code (1 atoms): 5 s on 16 vCPUs (AMD EPYC).", "RPBE single point, with a search for lower electronic states, in the DFT code, 2 runs (108 atoms): 175 to 230 s each on 8 vCPUs (AMD EPYC, AMD EPYC 9755).", "r²SCAN relaxation, 2 runs (154 atoms): 15 to 18 s each on one H100.", "r²SCAN relaxation, 8 runs (154 to 155 atoms): 238 to 692 s each on 16 vCPUs (AMD EPYC, AMD EPYC 9755, Intel Xeon, Intel Xeon 6975P-C).", "r²SCAN single point, with a search for lower electronic states, in the DFT code, 7 runs (154 to 155 atoms): 69 to 136 s each on one H100.", "PBEsol single point, with a search for lower electronic states, in the DFT code, 4 runs (154 to 155 atoms): 27 to 38 s each on one H100.", "RPBE single point, with a search for lower electronic states, in the DFT code, 3 runs (154 to 155 atoms): 27 to 54 s each on one H100.", "RPBE single point, with a search for lower electronic states, in the DFT code, 2 runs (154 atoms): 25 to 35 s each on one H200.", "r²SCAN relaxation (154 atoms): 16 s on one H200.", "r²SCAN single point, with a search for lower electronic states, in the DFT code (154 atoms): 114 s on one H200.", "PBEsol single point, with a search for lower electronic states, in the DFT code (154 atoms): 37 s on one H200."]}